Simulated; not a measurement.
{"series": "Pairs of Ga on a site of As with a defect on a site of As in zinc-blende GaAs, at the charge 0", "what_changes": "the partner", "about": "These values are gathered from the members' own records, and the series may have further members that aren't given here. A pair of members is compared in the methods that have both. The methods disagree on it if two put it in opposite orders, each by more than any stated margin, and it's otherwise too close to tell if one is within that margin. Signs are counted likewise. A percentage is null where the mean size is within the margin. Agreement between methods doesn't show that they're right.", "quantities": [{"quantity": "the relaxation volume, in Å³", "methods_and_checks": ["Plane-wave PAW DFT, from supercells' stresses, with each method on its own lattice. Against measurements, and as a share of their mean size, HSE06 missed the volumes of 12 dopants in Si, Ge, GaAs and diamond by 20% on average, the pressure shifts of 16 levels in Si, Ge, GaAs and InP by 19%, and the traceless dipoles of 6 defects in Si and diamond by 26%, with every clear sign right. Most of those levels' shifts are largely the band's own. No other host was checked, and so no oxide or nitride."], "members": [{"member": "C on a site of As", "HSE06": -17.6, "DD-r²SCAN": -18.1, "HSEsol": -18.3}, {"member": "Ga on a site of As", "HSE06": 11.0, "HSEsol": 8.1}, {"member": "N on a site of As", "HSE06": -24.8, "DD-r²SCAN": -24.6, "r²SCAN": -24.9}, {"member": "O on a site of As", "HSE06": -8.9, "DD-r²SCAN": -9.8, "r²SCAN": -10.1}, {"member": "S on a site of As", "HSE06": 2.2, "DD-r²SCAN": 1.5, "r²SCAN": 1.3}, {"member": "Se on a site of As", "HSE06": 8.4, "DD-r²SCAN": 7.5, "r²SCAN": 7.4, "HSEsol": 7.2}, {"member": "Si on a site of As", "HSE06": 7.7, "DD-r²SCAN": 5.2, "r²SCAN": 3.4}, {"member": "Te on a site of As", "HSE06": 17.8, "DD-r²SCAN": 17.0, "r²SCAN": 17.0}, {"member": "a vacancy of As", "HSE06": -6.3, "DD-r²SCAN": -7.3, "r²SCAN": -7.9}], "agreement": {"margin": 0.7, "all methods": {"on_each_member's_sign": {"agree": 9, "disagree": 0}, "on_each_pair's_order": {"agree": 29, "disagree": 0, "too_close_to_tell": 1}}, "DD-r²SCAN against HSE06": {"on_each_member's_sign": {"agree": 8, "disagree": 0}, "on_each_pair's_order": {"agree": 27, "disagree": 0, "too_close_to_tell": 1}, "mean_difference": -0.888, "mean_absolute_difference_as_percent_of_the_mean_size": 8.0, "mean_absolute_difference_in_changes_between_members_as_percent_of_their_mean_size": 4.5}, "r²SCAN against HSE06": {"on_each_member's_sign": {"agree": 7, "disagree": 0}, "on_each_pair's_order": {"agree": 20, "disagree": 0, "too_close_to_tell": 1}, "mean_difference": -1.41, "mean_absolute_difference_as_percent_of_the_mean_size": 13.0, "mean_absolute_difference_in_changes_between_members_as_percent_of_their_mean_size": 8.2}, "HSEsol against HSE06": {"on_each_member's_sign": {"agree": 3, "disagree": 0}, "on_each_pair's_order": {"agree": 3, "disagree": 0}, "mean_difference": -1.6, "mean_absolute_difference_as_percent_of_the_mean_size": 13.0, "mean_absolute_difference_in_changes_between_members_as_percent_of_their_mean_size": 7.7}}}]}